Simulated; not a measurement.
{"material": "Fd-3m Si(100) on Pca2₁ PtGeSe(010)", "family": "junctions of semiconductors and insulators", "design": {"substrate": "PtGeSe", "film": "Si", "fit": 1}, "method": "One abrupt interface between two stoichiometric slabs in vacuum, at 0 K, with the film strained to the substrate. Indices are on the axes of each space group's standard setting. Each crystal was relaxed beforehand in r²SCAN+rVV10 in VASP. The learned potential PET-MAD ranked its faces and endings, and with D3 chose the arrangement, and but for magnetic metals and some other magnets set the film's thinning and inner displacements and each slab's far face, which DFT holds as they are. r²SCAN+rVV10 in our DFT code (PAW, 480 eV, dipole correction) relaxed up to 6 Å on each side of the interface, and the same atoms of each slab alone, for up to three pairs of endings. The values are those of the pair with the highest work of separation less the cost of its two cuts, which is the potential's less what the bare slabs gain in DFT. Band edges are those of the unstrained bulk crystals in HSE06, plus any spin–orbit shift from r²SCAN in VASP, lined up by the atoms' potentials in each slab's middle, and followed to the interface along any field there.", "check_against_measurements": {"summary": "The valence offsets were compared with published measurements on 103 pairs, whatever face was measured, and the conduction offsets on 40, many of them derived from measured gaps. They were 0.91 and 0.93 eV off (root mean square). Half of the valence offsets were within 0.38 eV, but 19 missed by over 1 eV, and the worst by 3.9 eV. Sorted afterwards, those with a face that is said to be made neutral by a partly filled plane, or with a warning of a field, did no better than predicting no change, and those with a gap of over 6 eV were about 1.2 eV off. The work and the dipole are unchecked. About a fifth of the library was added after this comparison: most of its magnets, ordered alloys and semimetals, every crystal of over 24 atoms, and those with Pr, Nd or a noble gas.", "properties": {"valence offset": {"bar": "missed, with a mean error in a change of 0.92 eV, against a bar of 0.35 and 1.76 for predicting no change", "least_change_taken_as_resolved": "0.95 eV"}, "conduction offset": {"bar": "missed, with a mean error in a change of 0.70 eV, against a bar of 0.35 and 1.42 for predicting no change", "least_change_taken_as_resolved": "0.95 eV"}}}, "known_limit": "Our DFT code often warns that a k-mesh, which is shifted off Γ, lacks the crystal's symmetry. For 107 bulk crystals with that warning, the HSE06 gaps were within 0.1 eV of VASP's. Its effect on the slabs is untested.", "warnings": ["Nothing tests how far the two crystals would react in time, or whether this interface could be grown. Other faces, endings or oxygen contents can give very different values."], "substrate": {"formula": "PtGeSe", "space_group": "Pca2_1", "lattice_lengths_A": [6.037, 6.093, 6.01], "face": "(010)", "cells_in_the_ending": 1, "outer_planes_before_relaxing": "Se₂, Pt₂ at 0.8 Å, Ge₂ at 1.5 Å, Ge₂ at 3.0 Å", "on_the_relaxed_bare_face": "each element's outermost atom lies at a depth of 0.0 Å for Se, 0.9 Å for Pt and 1.4 Å for Ge", "hse06_gap_eV": 0.9, "r2scan_rvv10_gap_without_spin_orbit_coupling_eV": 0.67, "spin_orbit_coupling_included": true, "bare_ionisation_energy_eV": 5.9, "bare_electron_affinity_eV": 5.0}, "film": {"formula": "Si", "space_group": "Fd-3m", "lattice_lengths_A": [5.431, 5.431, 5.431], "face": "(100)", "cells_in_the_ending": 1, "outer_planes_before_relaxing": "Si, Si at 1.4 Å, Si at 2.7 Å", "note": "The lattice lengths are the unstrained crystal's, and the bare levels the strained film's.", "hse06_gap_eV": 1.12, "r2scan_rvv10_gap_without_spin_orbit_coupling_eV": 0.72, "spin_orbit_coupling_included": false, "bare_ionisation_energy_eV": 5.22, "bare_electron_affinity_eV": 4.11}, "fit": "5 cells of Si(100) on 2 of PtGeSe(010), with [031] along [101], in 72.6 Å² and 191 atoms; the film is strained by −0.6% and −1.0% in the plane and +0.7% along its normal", "values": {"valence_offset_eV": 0.36, "conduction_offset_eV": 0.58, "work_of_separation_J_per_m2": 1.83, "shortest_distance_across_A": 2.32, "interface_dipole_eV": -0.32, "alignment": "staggered (type II), with the lower conduction edge in PtGeSe and the higher valence edge in Si"}, "standard_errors": {}, "definitions": {"valence_offset_eV": "The film's valence edge less the substrate's.", "conduction_offset_eV": "The film's conduction edge less the substrate's.", "work_of_separation_J_per_m2": "The energy to part the interface into two relaxed slabs, with the film still strained.", "shortest_distance_across_A": "The shortest distance between an atom of the substrate and one of the film.", "interface_dipole_eV": "How far joining raises the film's levels against the substrate's, from where a common vacuum level puts them."}, "search": ["the learned potential PET-MAD, with D3's dispersion, relaxed 32 placings, and has a work of separation of 1.90 J/m² for this one", "PtGeSe ends, before relaxing and in one cell of its face, in Se₂, Pt₂ at 0.8 Å, Ge₂ at 1.5 Å, Ge₂ at 3.0 Å", "Si ends, before relaxing and in one cell of its face, in Si, Si at 1.4 Å, Si at 2.7 Å", "the far face of Si, away from the interface, is capped with hydrogen, which the count of atoms includes"], "other_endings": [], "bonding": "shortest distance across 2.32 Å (Si–Se, the film's atom first); contacts within 1.17 times their covalent radii and 0.7 Å of both atoms' shortest: Si–Se 4.1 per nm² at 2.32–2.57 Å, Si–Pt 4.1 per nm² at 2.48–2.54 Å", "structure": {"cell_A": [[6.01, 6.037, 0.0], [-6.01, 6.037, 0.0], [0.0, 0.0, 61.44]], "symbols": "Se Se Pt Pt Ge Ge Ge Ge Pt Pt Se Se Se Se Pt Pt Ge Ge Ge Ge Pt Pt Se Se Se Se Pt Pt Ge Ge Ge Ge Pt Pt Se Se Se Se Pt Pt Ge Ge Ge Ge Pt Pt Se Se Se Se Pt Pt Ge Ge Ge Ge Pt Pt Se Se Se Se Pt Pt Ge Ge Ge Ge Pt Pt Se Se Se Se Pt Pt Ge Ge Ge Ge Pt Pt Se Se Se Se Pt Pt Ge Ge Ge Ge Pt Pt Se Se Si Si Si Si Si Si Si Si Si Si Si Si Si Si Si Si Si H H Si Si Si Si Si Si Si Si Si Si Si Si Si Si Si Si Si H H Si Si Si Si Si Si Si Si Si Si Si Si Si Si Si Si Si H H Si Si Si Si Si Si Si Si Si Si Si Si Si Si Si Si Si H H Si Si Si Si Si Si Si Si Si Si Si Si Si Si Si Si Si H H", "substrate_atoms": 96, "positions_from_the_learned_potential_A": [[3.71, 5.34, 6.96], [0.71, 3.72, 6.96], [5.99, 6.03, 7.83], [2.98, 3.03, 7.84], [-3.73, 6.74, 8.37], [-0.72, 8.35, 8.37], [5.25, 5.31, 10.01], [2.25, 3.74, 10.02], [3.0, 6.0, 10.67], [-0.01, 3.06, 10.67], [0.68, 0.71, 11.41], [-2.32, 8.34, 11.41], [3.7, 5.33, 13.09], [0.69, 3.72, 13.09], [0.02, 0.05, 13.84], [-2.98, 9.0, 13.84], [-3.71, 6.75, 14.54], [-0.71, 8.34, 14.54], [-0.71, 11.36, 16.07], [2.3, 3.73, 16.07], [3.03, 5.98, 16.77], [0.02, 3.07, 16.77], [0.69, 0.7, 17.52], [-2.31, 8.35, 17.52], [3.7, 5.33, 19.18], [0.69, 3.72, 19.18], [0.02, 0.05, 19.93], [-2.98, 9.0, 19.93], [-3.71, 6.75, 20.64], [-0.71, 8.34, 20.64], [-0.71, 11.36, 22.16], [2.3, 3.73, 22.16], [3.03, 5.98, 22.86], [0.02, 3.07, 22.86], [0.69, 0.7, 23.61], [-2.31, 8.35, 23.61], [3.7, 5.33, 25.28], [0.69, 3.71, 25.27], [0.01, 0.04, 26.04], [-3.0, 9.02, 26.03], [-3.73, 6.76, 26.64], [-0.7, 8.36, 26.74], [5.33, 5.36, 28.33], [2.18, 3.77, 28.27], [3.05, 5.96, 29.02], [-0.11, 3.16, 29.03], [-5.21, 6.63, 29.86], [-2.35, 8.32, 29.55], [-2.3, 5.34, 6.96], [0.71, 9.75, 6.96], [-0.02, 6.03, 7.83], [2.98, 9.07, 7.84], [2.28, 6.74, 8.37], [-0.72, 2.32, 8.37], [-0.76, 5.31, 10.01], [2.25, 9.78, 10.02], [-3.01, 6.0, 10.67], [-0.01, 9.1, 10.67], [0.68, 6.75, 11.41], [3.69, 8.34, 11.41], [-2.31, 5.33, 13.09], [0.69, 9.76, 13.09], [0.02, 6.09, 13.84], [3.03, 9.0, 13.84], [2.3, 6.75, 14.54], [-0.71, 2.3, 14.54], [-0.71, 5.32, 16.07], [-3.71, 3.73, 16.07], [-2.98, 5.98, 16.77], [0.02, 9.11, 16.77], [0.69, 6.74, 17.52], [3.7, 8.35, 17.52], [-2.31, 5.33, 19.18], [0.69, 9.76, 19.18], [0.02, 6.09, 19.93], [3.03, 9.0, 19.93], [2.3, 6.75, 20.64], [-0.71, 2.3, 20.64], [-0.71, 5.32, 22.16], [-3.71, 3.73, 22.16], [-2.98, 5.98, 22.86], [0.02, 9.11, 22.86], [0.69, 6.74, 23.61], [3.7, 8.35, 23.61], [-2.3, 5.33, 25.26], [0.69, 9.75, 25.28], [0.03, 6.09, 26.0], [3.03, 9.0, 26.0], [2.32, 6.74, 26.72], [-0.71, 2.3, 26.75], [-0.75, 5.35, 28.21], [-3.64, 3.7, 28.26], [-3.0, 5.98, 28.86], [0.1, 9.19, 29.04], [0.71, 6.82, 29.56], [3.69, 8.29, 29.77], [-0.08, 7.09, 53.1], [0.83, 8.8, 51.8], [-0.98, 9.4, 50.44], [-1.61, 7.59, 49.07], [0.2, 6.99, 47.71], [0.8, 8.8, 46.34], [-1.01, 9.4, 44.97], [-1.61, 7.59, 43.61], [0.2, 6.99, 42.24], [0.8, 8.8, 40.87], [-1.01, 9.4, 39.5], [-1.61, 7.59, 38.13], [0.2, 6.99, 36.77], [0.91, 8.79, 35.41], [-0.9, 9.41, 34.13], [-1.56, 7.61, 32.82], [0.03, 6.29, 31.7], [0.43, 6.92, 54.48], [-1.48, 7.55, 53.31], [3.52, 5.88, 53.1], [4.43, 7.59, 51.8], [2.63, 8.19, 50.44], [2.0, 6.39, 49.07], [3.8, 5.78, 47.71], [4.4, 7.59, 46.34], [2.6, 8.19, 44.97], [2.0, 6.38, 43.61], [3.8, 5.78, 42.24], [4.4, 7.59, 40.87], [2.6, 8.19, 39.5], [2.0, 6.38, 38.13], [3.8, 5.78, 36.77], [4.4, 7.61, 35.33], [2.65, 8.27, 33.88], [2.04, 6.27, 32.81], [3.52, 5.21, 31.34], [4.03, 5.71, 54.48], [2.13, 6.34, 53.31], [-1.29, 3.46, 53.1], [-0.37, 5.17, 51.8], [-2.18, 5.77, 50.44], [-2.81, 3.97, 49.07], [-1.01, 3.36, 47.71], [-0.41, 5.18, 46.34], [-2.21, 5.78, 44.97], [-2.81, 3.97, 43.61], [-1.01, 3.36, 42.24], [-0.41, 5.18, 40.87], [-2.21, 5.78, 39.5], [-2.81, 3.97, 38.13], [-1.01, 3.36, 36.77], [-0.48, 5.18, 35.41], [-2.33, 5.75, 34.01], [-2.85, 4.08, 32.36], [-0.68, 4.04, 31.3], [-0.77, 3.3, 54.48], [-2.68, 3.93, 53.31], [-3.69, 8.29, 53.1], [3.23, 3.97, 51.8], [1.42, 4.57, 50.44], [0.8, 2.76, 49.07], [-3.41, 8.19, 47.71], [3.2, 3.97, 46.34], [1.4, 4.57, 44.97], [0.8, 2.76, 43.61], [-3.41, 8.19, 42.24], [3.2, 3.97, 40.87], [1.4, 4.57, 39.5], [0.8, 2.76, 38.13], [-3.41, 8.19, 36.77], [3.25, 3.94, 35.46], [1.4, 4.53, 34.2], [0.81, 2.84, 32.67], [-3.07, 8.96, 31.67], [-3.18, 8.13, 54.48], [0.92, 2.72, 53.31], [1.12, 10.71, 53.1], [-3.98, 6.38, 51.8], [0.22, 0.94, 50.44], [-0.4, 11.22, 49.07], [1.4, 10.61, 47.71], [-4.01, 6.38, 46.34], [0.2, 0.95, 44.97], [-0.41, 11.21, 43.61], [1.4, 10.61, 42.24], [-4.01, 6.38, 40.87], [0.2, 0.95, 39.5], [-0.41, 11.21, 38.13], [1.4, 10.61, 36.77], [-4.08, 6.4, 35.39], [0.17, 0.94, 33.92], [-0.5, 11.15, 32.61], [1.07, 10.49, 31.0], [-4.38, 4.5, 54.48], [-0.28, 11.17, 53.31]], "relaxed_positions_A": [[3.71, 5.34, 6.96], [0.71, 3.72, 6.96], [5.99, 6.03, 7.83], [2.98, 3.03, 7.84], [-3.73, 6.74, 8.37], [-0.72, 8.35, 8.37], [5.25, 5.31, 10.01], [2.25, 3.74, 10.02], [3.0, 6.0, 10.67], [-0.01, 3.06, 10.67], [0.68, 0.71, 11.41], [-2.32, 8.34, 11.41], [3.7, 5.33, 13.09], [0.69, 3.72, 13.09], [0.02, 0.05, 13.84], [-2.98, 9.0, 13.84], [-3.71, 6.75, 14.54], [-0.71, 8.34, 14.54], [-0.71, 11.36, 16.07], [2.3, 3.73, 16.07], [3.03, 5.98, 16.77], [0.02, 3.07, 16.77], [0.69, 0.7, 17.52], [-2.31, 8.35, 17.52], [3.7, 5.33, 19.18], [0.69, 3.72, 19.18], [0.02, 0.05, 19.93], [-2.98, 9.0, 19.93], [-3.71, 6.75, 20.64], [-0.71, 8.34, 20.64], [-0.71, 11.36, 22.16], [2.3, 3.73, 22.16], [3.03, 5.98, 22.86], [0.02, 3.07, 22.86], [0.69, 0.7, 23.61], [-2.31, 8.35, 23.61], [3.7, 5.32, 25.27], [0.68, 3.71, 25.27], [-0.0, 0.04, 26.03], [-3.0, 9.01, 26.04], [-3.75, 6.77, 26.63], [-0.7, 8.37, 26.75], [5.33, 5.37, 28.31], [2.2, 3.78, 28.28], [3.07, 5.96, 29.01], [-0.1, 3.17, 29.03], [-5.21, 6.68, 29.8], [-2.33, 8.33, 29.58], [-2.3, 5.34, 6.96], [0.71, 9.75, 6.96], [-0.02, 6.03, 7.83], [2.98, 9.07, 7.84], [2.28, 6.74, 8.37], [-0.72, 2.32, 8.37], [-0.76, 5.31, 10.01], [2.25, 9.78, 10.02], [-3.01, 6.0, 10.67], [-0.01, 9.1, 10.67], [0.68, 6.75, 11.41], [3.69, 8.34, 11.41], [-2.31, 5.33, 13.09], [0.69, 9.76, 13.09], [0.02, 6.09, 13.84], [3.03, 9.0, 13.84], [2.3, 6.75, 14.54], [-0.71, 2.3, 14.54], [-0.71, 5.32, 16.07], [-3.71, 3.73, 16.07], [-2.98, 5.98, 16.77], [0.02, 9.11, 16.77], [0.69, 6.74, 17.52], [3.7, 8.35, 17.52], [-2.31, 5.33, 19.18], [0.69, 9.76, 19.18], [0.02, 6.09, 19.93], [3.03, 9.0, 19.93], [2.3, 6.75, 20.64], [-0.71, 2.3, 20.64], [-0.71, 5.32, 22.16], [-3.71, 3.73, 22.16], [-2.98, 5.98, 22.86], [0.02, 9.11, 22.86], [0.69, 6.74, 23.61], [3.7, 8.35, 23.61], [-2.31, 5.33, 25.27], [0.69, 9.75, 25.27], [0.03, 6.1, 26.0], [3.03, 8.98, 26.0], [2.31, 6.74, 26.73], [-0.72, 2.3, 26.76], [-0.73, 5.37, 28.22], [-3.63, 3.7, 28.23], [-2.99, 5.99, 28.86], [0.11, 9.21, 29.03], [0.74, 6.85, 29.58], [3.68, 8.29, 29.75], [-0.04, 7.12, 53.11], [0.87, 8.83, 51.81], [-0.93, 9.43, 50.45], [-1.56, 7.63, 49.08], [0.24, 7.02, 47.72], [0.84, 8.84, 46.35], [-0.96, 9.44, 44.98], [-1.56, 7.63, 43.62], [0.24, 7.02, 42.25], [0.84, 8.84, 40.88], [-0.96, 9.44, 39.51], [-1.56, 7.63, 38.15], [0.24, 7.02, 36.78], [0.95, 8.83, 35.42], [-0.86, 9.45, 34.14], [-1.53, 7.65, 32.84], [0.06, 6.33, 31.73], [0.48, 6.96, 54.49], [-1.43, 7.59, 53.32], [3.57, 5.92, 53.11], [4.48, 7.62, 51.81], [2.67, 8.23, 50.45], [2.05, 6.42, 49.08], [3.85, 5.82, 47.72], [4.45, 7.63, 46.35], [2.65, 8.23, 44.98], [2.05, 6.42, 43.62], [3.85, 5.82, 42.25], [4.45, 7.63, 40.88], [2.65, 8.23, 39.51], [2.05, 6.42, 38.15], [3.85, 5.82, 36.78], [4.44, 7.65, 35.35], [2.69, 8.31, 33.89], [2.08, 6.31, 32.83], [3.53, 5.24, 31.33], [4.08, 5.75, 54.49], [2.17, 6.38, 53.32], [-1.24, 3.5, 53.11], [-0.33, 5.21, 51.81], [-2.13, 5.81, 50.45], [-2.76, 4.01, 49.08], [-0.96, 3.4, 47.72], [-0.36, 5.21, 46.35], [-2.16, 5.82, 44.98], [-2.76, 4.01, 43.62], [-0.96, 3.4, 42.25], [-0.36, 5.21, 40.88], [-2.16, 5.82, 39.51], [-2.76, 4.01, 38.15], [-0.96, 3.4, 36.78], [-0.44, 5.22, 35.42], [-2.29, 5.77, 34.0], [-2.81, 4.1, 32.34], [-0.62, 4.09, 31.3], [-0.73, 3.33, 54.49], [-2.64, 3.97, 53.32], [-3.64, 8.33, 53.11], [3.28, 4.0, 51.81], [1.47, 4.6, 50.45], [0.84, 2.8, 49.08], [-3.36, 8.23, 47.72], [3.25, 4.01, 46.35], [1.44, 4.61, 44.98], [0.84, 2.8, 43.62], [-3.36, 8.23, 42.25], [3.25, 4.01, 40.88], [1.44, 4.61, 39.51], [0.84, 2.8, 38.15], [-3.36, 8.23, 36.78], [3.3, 3.98, 35.47], [1.45, 4.57, 34.22], [0.83, 2.88, 32.7], [-3.06, 8.98, 31.7], [-3.13, 8.16, 54.49], [0.97, 2.76, 53.32], [1.16, 10.75, 53.11], [-3.93, 6.42, 51.81], [0.27, 0.98, 50.45], [-0.36, 11.25, 49.08], [1.44, 10.65, 47.72], [-3.96, 6.42, 46.35], [0.24, 0.99, 44.98], [-0.36, 11.25, 43.62], [1.44, 10.65, 42.25], [-3.96, 6.42, 40.88], [0.24, 0.99, 39.51], [-0.36, 11.25, 38.15], [1.44, 10.65, 36.78], [-4.03, 6.43, 35.4], [0.21, 0.97, 33.94], [-0.49, 11.2, 32.61], [1.06, 10.47, 31.01], [-4.33, 4.54, 54.49], [-0.23, 11.21, 53.32]], "largest_force_eV_per_A": 0.016}, "run_times": ["structure search with the learned potential PET-MAD and D3 (191 atoms): 235 s on 16 vCPUs (Intel Xeon).", "r²SCAN+rVV10 potentials and edges of a bulk crystal in our DFT code, 2 runs (2 to 12 atoms): 5 to 9 s each on 16 vCPUs (AMD EPYC, Intel Xeon).", "HSE06 band edges of a bulk crystal in our DFT code, 2 runs (2 to 12 atoms): 6 to 22 s each on 16 vCPUs (AMD EPYC, Intel Xeon).", "r²SCAN+rVV10 relaxation of a slab in our DFT code, 3 runs (95 to 191 atoms): 85 to 824 s each on 16 vCPUs (AMD EPYC, Intel Xeon).", "r²SCAN+rVV10 single point of a slab in our DFT code (191 atoms): 281 s on 60 vCPUs (AMD EPYC).", "r²SCAN+rVV10 single point of a slab in our DFT code, 2 runs (95 to 96 atoms): 51 to 171 s each on 16 vCPUs (AMD EPYC)."]}